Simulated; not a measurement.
{"series": "Local modes of F_O–H_i in α-Al₂O₃, by charge", "what_changes": "the charge", "about": "These values are gathered from the members' own records, and the series may have further members that aren't given here. A pair of members is compared in the methods that have both. The methods disagree on it if two put it in opposite orders, each by more than any stated margin, and it's otherwise too close to tell if one is within that margin. Signs are counted likewise. A percentage is null where the mean size is within the margin. Agreement between methods doesn't show that they're right.", "quantities": [{"quantity": "the harmonic wavenumber of the highest local vibrational mode of the defect's light atoms and their neighbours, in cm⁻¹", "methods_and_checks": ["Plane-wave PAW DFT in VASP, by finite displacements, in cells of 64 to 224 sites. Each method relaxes the defect itself, on one fixed lattice. A mode counts as local only outside the host's phonon bands, so a defect with none may still vibrate faster than one whose mode lies in a gap between them. Another method's value is for the mode that is highest in r²SCAN, though it may not be that method's own highest. It's r²SCAN's value times their ratio, which may be from a smaller cell or fewer k-points. A small v is a vacancy. For modes of H, r²SCAN passed a check against 43 measured lines, mostly stretches, in Si, Ge, III–V and II–VI compounds and oxides. Taking the anharmonic fundamental where one is given, it was 3.3% off on average and 12% at worst, and its changes between defects in one host were 15% off, with the right sign in all 61 that were over 3%. Ten of those stretches have only a harmonic value, which was 5% too high on average. With the same anharmonic shifts, HSE06 was about 4% off (mostly too high), PBEsol 6% (mostly too low) and RPBE 3%."], "members": [{"member": "-2", "note": "In r²SCAN it lies 188% above the host's phonon bands. The light atom with the largest share is H (98%), which is nearest to Al at 1.54 Å and Al at 1.62 Å.", "r²SCAN": 2524.0, "HSE06": 2512.0, "PBEsol": 2381.0, "RPBE": 2421.0}, {"member": "0", "note": "In r²SCAN it lies 107% above the host's phonon bands. The light atom with the largest share is H (97%), which is nearest to Al at 1.73 Å and Al at 1.79 Å.", "r²SCAN": 1814.0, "HSE06": 1788.0, "PBEsol": 1746.0, "RPBE": 1793.0}], "agreement": {"margin": 10.0, "all methods": {"on_each_member's_sign": {"agree": 2, "disagree": 0}, "on_each_pair's_order": {"agree": 1, "disagree": 0}}, "HSE06 against r²SCAN": {"on_each_member's_sign": {"agree": 2, "disagree": 0}, "on_each_pair's_order": {"agree": 1, "disagree": 0}, "mean_difference": -19.0, "mean_absolute_difference_as_percent_of_the_mean_size": 0.9, "mean_absolute_difference_in_changes_between_members_as_percent_of_their_mean_size": 2.0}, "PBEsol against r²SCAN": {"on_each_member's_sign": {"agree": 2, "disagree": 0}, "on_each_pair's_order": {"agree": 1, "disagree": 0}, "mean_difference": -106.0, "mean_absolute_difference_as_percent_of_the_mean_size": 4.9, "mean_absolute_difference_in_changes_between_members_as_percent_of_their_mean_size": 10.6}, "RPBE against r²SCAN": {"on_each_member's_sign": {"agree": 2, "disagree": 0}, "on_each_pair's_order": {"agree": 1, "disagree": 0}, "mean_difference": -62.0, "mean_absolute_difference_as_percent_of_the_mean_size": 2.9, "mean_absolute_difference_in_changes_between_members_as_percent_of_their_mean_size": 11.5}}}]}